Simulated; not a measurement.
{"material": "F-43m BeSe(110) on P4₂/mnm MnO₂(100)", "family": "junctions of semiconductors and insulators", "design": {"substrate": "MnO2", "film": "BeSe", "fit": 1}, "method": "One abrupt interface between two stoichiometric slabs in vacuum, at 0 K, with the film strained to the substrate. Indices are on the axes of each space group's standard setting. Each crystal was relaxed beforehand in r²SCAN+rVV10 in VASP. The learned potential PET-MAD ranked its faces and endings, and with D3 chose the arrangement, and but for magnetic metals and some other magnets set the film's thinning and inner displacements and each slab's far face, which DFT holds as they are. r²SCAN+rVV10 in our DFT code (PAW, 480 eV, dipole correction) relaxed up to 6 Å on each side of the interface, and the same atoms of each slab alone, for up to three pairs of endings. The values are those of the pair with the highest work of separation less the cost of its two cuts, which is the potential's less what the bare slabs gain in DFT. Band edges are those of the unstrained bulk crystals in HSE06, plus any spin–orbit shift from r²SCAN in VASP, lined up by the atoms' potentials in each slab's middle, and followed to the interface along any field there.", "check_against_measurements": {"summary": "The valence offsets were compared with published measurements on 103 pairs, whatever face was measured, and the conduction offsets on 40, many of them derived from measured gaps. They were 0.91 and 0.93 eV off (root mean square). Half of the valence offsets were within 0.38 eV, but 19 missed by over 1 eV, and the worst by 3.9 eV. Sorted afterwards, those with a face that is said to be made neutral by a partly filled plane, or with a warning of a field, did no better than predicting no change, and those with a gap of over 6 eV were about 1.2 eV off. The work and the dipole are unchecked. About a fifth of the library was added after this comparison: most of its magnets, ordered alloys and semimetals, every crystal of over 24 atoms, and those with Pr, Nd or a noble gas.", "properties": {"valence offset": {"bar": "missed, with a mean error in a change of 0.92 eV, against a bar of 0.35 and 1.76 for predicting no change", "least_change_taken_as_resolved": "0.95 eV"}, "conduction offset": {"bar": "missed, with a mean error in a change of 0.70 eV, against a bar of 0.35 and 1.42 for predicting no change", "least_change_taken_as_resolved": "0.95 eV"}}}, "known_limit": "Our DFT code often warns that a k-mesh, which is shifted off Γ, lacks the crystal's symmetry. For 107 bulk crystals with that warning, the HSE06 gaps were within 0.1 eV of VASP's. Its effect on the slabs is untested.", "warnings": ["HSE06 can miss a magnet's gap by over 1 eV. It makes those of iron(III)'s and chromium(III)'s oxides too wide, and those of manganese(II)'s compounds too narrow.", "Nothing tests how far the two crystals would react in time, or whether this interface could be grown. Other faces, endings or oxygen contents can give very different values."], "substrate": {"formula": "MnO2", "space_group": "P4_2/mnm", "lattice_lengths_A": [4.381, 4.381, 2.862], "face": "(100)", "cells_in_the_ending": 1, "outer_planes_before_relaxing": "O, Mn at 0.9 Å, O at 1.7 Å, O at 2.2 Å", "on_the_relaxed_bare_face": "each element's outermost atom lies at a depth of 0.0 Å for O and 0.9 Å for Mn", "space_group_note": "The group is that without the spins. The cell was relaxed in a magnetic order of lower symmetry.", "hse06_gap_eV": 1.77, "r2scan_rvv10_gap_without_spin_orbit_coupling_eV": 0.38, "spin_orbit_coupling_included": false, "bare_ionisation_energy_eV": 8.59, "bare_electron_affinity_eV": 6.81}, "film": {"formula": "BeSe", "space_group": "F-43m", "lattice_lengths_A": [5.156, 5.156, 5.156], "face": "(110)", "cells_in_the_ending": 1, "outer_planes_before_relaxing": "BeSe, BeSe at 1.8 Å", "on_the_relaxed_bare_face": "each element's outermost atom lies at a depth of 0.0 Å for Se and 0.5 Å for Be", "note": "The lattice lengths are the unstrained crystal's, and the bare levels the strained film's.", "hse06_gap_eV": 3.34, "r2scan_rvv10_gap_without_spin_orbit_coupling_eV": 3.06, "spin_orbit_coupling_included": true, "bare_ionisation_energy_eV": 6.39, "bare_electron_affinity_eV": 3.06}, "fit": "2 cells of BeSe(110) on 3 of MnO₂(100), with [001] along [01-1], in 37.6 Å² and 130 atoms; the film is strained by +4.1% and −3.8% in the plane and +0.0% along its normal", "values": {"valence_offset_eV": 0.99, "conduction_offset_eV": 2.55, "work_of_separation_J_per_m2": 1.58, "shortest_distance_across_A": 1.54, "interface_dipole_eV": -1.2, "alignment": "staggered (type II), with the lower conduction edge in MnO₂ and the higher valence edge in BeSe"}, "standard_errors": {}, "definitions": {"valence_offset_eV": "The film's valence edge less the substrate's.", "conduction_offset_eV": "The film's conduction edge less the substrate's.", "work_of_separation_J_per_m2": "The energy to part the interface into two relaxed slabs, with the film still strained.", "shortest_distance_across_A": "The shortest distance between an atom of the substrate and one of the film.", "interface_dipole_eV": "How far joining raises the film's levels against the substrate's, from where a common vacuum level puts them."}, "search": ["the learned potential PET-MAD, with D3's dispersion, relaxed 32 placings, and has a work of separation of 0.29 J/m² for this one", "MnO₂ ends, before relaxing and in one cell of its face, in O, Mn at 0.9 Å, O at 1.7 Å, O at 2.2 Å", "BeSe ends, before relaxing and in one cell of its face, in BeSe, BeSe at 1.8 Å", "the potential has no spin, and was given Ge in place of Mn"], "other_endings": [], "bonding": "shortest distance across 1.54 Å (Be–O, the film's atom first); contacts within 1.17 times their covalent radii and 0.7 Å of both atoms' shortest: Be–O 5.3 per nm² at 1.54–1.56 Å, Se–O 2.7 per nm² at 1.83 Å", "magnetism": ["bulk MnO₂ is antiferromagnetic, with 2.7 µB on Mn, which came lowest from 7 collinear starts in VASP's r²SCAN before it was relaxed, by 5 meV for each magnetic atom; longer and non-collinear orders weren't tried, and the real crystal's may differ", "in our DFT code's spheres, which differ from VASP's, its magnetic atoms nearest the interface have 2.4 to 3.1 µB on Mn, against 2.4 µB on Mn at the bare face; inside the slab they have 2.4 µB on Mn", "MnO₂'s cells are counted as magnetic ones, and its slab's moments needn't cancel", "with spins started as in the bulk, the joined cell has 2.0 µB, and its parts 0.0"], "moments_of_the_structures_atoms_bohr_magnetons": [-0.03, -2.41, -0.03, 0.04, 2.38, 0.05, -0.04, -2.4, -0.05, 0.05, 2.4, 0.05, -0.05, -2.39, -0.05, 0.05, 2.4, 0.05, -0.05, -2.39, -0.04, 0.05, 2.41, 0.04, -0.05, -2.3, 0.01, 0.04, 2.36, 0.03, -0.03, -2.41, -0.03, 0.04, 2.38, 0.05, -0.04, -2.39, -0.05, 0.05, 2.4, 0.05, -0.05, -2.39, -0.05, 0.05, 2.4, 0.05, -0.05, -2.39, -0.05, 0.05, 2.39, 0.03, -0.05, -2.33, -0.04, 0.01, 3.11, 0.02, -0.03, -2.41, -0.03, 0.04, 2.38, 0.05, -0.04, -2.4, -0.05, 0.05, 2.4, 0.05, -0.05, -2.39, -0.05, 0.05, 2.4, 0.05, -0.05, -2.39, -0.04, 0.05, 2.41, 0.04, -0.05, -2.26, -0.04, 0.04, 3.1, 0.02, -0.0, -0.0, -0.0, -0.0, 0.0, -0.0, -0.0, -0.0, 0.0, -0.0, 0.0, -0.0, 0.0, -0.0, 0.0, -0.0, 0.01, -0.0, 0.0, 0.0, -0.0, -0.0, -0.0, -0.0, -0.0, -0.0, -0.0, -0.0, -0.0, -0.0, -0.0, -0.0, -0.0, -0.0, 0.0, -0.0, 0.0, -0.0, 0.0, 0.0], "structure": {"cell_A": [[2.862, 4.381, 0.0], [-5.725, 4.381, 0.0], [0.0, 0.0, 53.76]], "symbols": "O Mn O O Mn O O Mn O O Mn O O Mn O O Mn O O Mn O O Mn O O Mn O O Mn O O Mn O O Mn O O Mn O O Mn O O Mn O O Mn O O Mn O O Mn O O Mn O O Mn O O Mn O O Mn O O Mn O O Mn O O Mn O O Mn O O Mn O O Mn O O Mn O O Mn O Be Se Be Se Be Se Be Se Be Se Be Se Be Se Be Se Be Se Be Se Be Se Be Se Be Se Be Se Be Se Be Se Be Se Be Se Be Se Be Se", "substrate_atoms": 90, "positions_from_the_learned_potential_A": [[-2.86, 7.17, 6.87], [-1.43, 6.65, 7.84], [-2.86, 5.57, 8.61], [-4.29, 3.45, 9.24], [-2.86, 4.38, 10.05], [-1.43, 5.23, 10.9], [-2.86, 7.42, 11.41], [-1.43, 6.57, 12.26], [-2.86, 5.71, 13.12], [-4.29, 3.52, 13.6], [-2.86, 4.38, 14.45], [-1.43, 5.24, 15.31], [-2.86, 7.43, 15.79], [-1.43, 6.57, 16.64], [-2.86, 5.71, 17.5], [-4.29, 3.52, 17.98], [-2.86, 4.38, 18.83], [-1.43, 5.24, 19.69], [-2.86, 7.43, 20.17], [-1.43, 6.57, 21.02], [-2.86, 5.71, 21.88], [-4.29, 3.52, 22.36], [-2.86, 4.38, 23.21], [-1.42, 5.22, 24.1], [-2.87, 7.43, 24.59], [-1.41, 6.54, 25.39], [-2.89, 5.67, 26.19], [-4.29, 3.4, 26.73], [-2.89, 4.47, 27.51], [-1.53, 5.47, 28.35], [-0.0, 2.79, 6.87], [1.43, 2.26, 7.84], [0.0, 1.19, 8.61], [1.43, 3.45, 9.24], [-2.86, 8.76, 10.05], [-4.29, 5.23, 10.9], [-0.0, 3.04, 11.41], [-4.29, 6.57, 12.26], [0.0, 1.33, 13.12], [1.43, 3.52, 13.6], [0.0, 0.0, 14.45], [-4.29, 5.24, 15.31], [0.0, 3.05, 15.79], [1.43, 2.19, 16.64], [0.0, 1.33, 17.5], [1.43, 3.52, 17.98], [0.0, 0.0, 18.83], [-4.29, 5.24, 19.69], [0.0, 3.05, 20.17], [1.43, 2.19, 21.02], [0.0, 1.33, 21.88], [1.43, 3.52, 22.36], [0.0, 0.0, 23.21], [-4.3, 5.23, 24.09], [-0.03, 3.07, 24.66], [1.42, 2.21, 25.4], [0.01, 1.31, 26.32], [1.45, 3.4, 26.96], [-5.67, 4.37, 27.58], [-4.25, 4.78, 28.62], [-2.86, 2.79, 6.87], [-1.43, 2.26, 7.84], [0.0, 5.57, 8.61], [-1.43, 3.45, 9.24], [0.0, 4.38, 10.05], [1.43, 5.23, 10.9], [-2.86, 3.04, 11.41], [-1.43, 2.19, 12.26], [0.0, 5.71, 13.12], [-1.43, 3.52, 13.6], [0.0, 4.38, 14.45], [1.43, 5.24, 15.31], [-2.86, 3.05, 15.79], [-1.43, 2.19, 16.64], [0.0, 5.71, 17.5], [-1.43, 3.52, 17.98], [0.0, 4.38, 18.83], [1.43, 5.24, 19.69], [-2.86, 3.05, 20.17], [-1.43, 2.19, 21.02], [0.0, 5.71, 21.88], [-1.43, 3.52, 22.36], [0.0, 4.38, 23.21], [1.43, 5.21, 24.11], [-2.83, 3.04, 24.62], [-1.44, 2.14, 25.47], [0.04, 5.62, 26.33], [-1.46, 3.4, 27.04], [0.01, 4.42, 27.83], [1.66, 5.0, 28.76], [-1.32, 3.0, 46.34], [-0.49, 1.08, 46.89], [1.75, 4.42, 45.02], [-0.44, 4.43, 44.96], [-1.11, 3.31, 43.13], [-0.44, 1.13, 43.15], [1.75, 4.41, 41.34], [-0.44, 4.42, 41.34], [-1.11, 3.31, 39.51], [-0.44, 1.14, 39.51], [1.75, 4.41, 37.69], [-0.44, 4.42, 37.69], [-1.11, 3.31, 35.87], [-0.44, 1.14, 35.87], [1.75, 4.37, 34.05], [-0.44, 4.43, 34.04], [-1.2, 3.14, 32.37], [-0.44, 1.08, 32.22], [1.7, 4.45, 30.32], [-0.43, 4.02, 30.43], [-4.18, 5.19, 46.34], [-3.35, 3.27, 46.89], [-1.11, 6.61, 45.02], [-3.3, 6.62, 44.96], [-3.98, 5.5, 43.13], [-3.3, 3.32, 43.15], [-1.11, 6.6, 41.34], [-3.3, 6.61, 41.34], [-3.97, 5.5, 39.51], [-3.3, 3.33, 39.51], [-1.11, 6.6, 37.69], [-3.3, 6.61, 37.69], [-3.97, 5.5, 35.87], [-3.3, 3.33, 35.87], [-1.11, 6.64, 34.01], [-3.3, 6.6, 34.1], [-3.95, 5.49, 32.26], [-3.32, 3.35, 32.22], [-1.63, 5.7, 29.87], [-3.26, 6.75, 30.59]], "relaxed_positions_A": [[-2.86, 7.17, 6.87], [-1.43, 6.65, 7.84], [-2.86, 5.57, 8.61], [-4.29, 3.45, 9.24], [-2.86, 4.38, 10.05], [-1.43, 5.23, 10.9], [-2.86, 7.42, 11.41], [-1.43, 6.57, 12.26], [-2.86, 5.71, 13.12], [-4.29, 3.52, 13.6], [-2.86, 4.38, 14.45], [-1.43, 5.24, 15.31], [-2.86, 7.43, 15.79], [-1.43, 6.57, 16.64], [-2.86, 5.71, 17.5], [-4.29, 3.52, 17.98], [-2.86, 4.38, 18.83], [-1.43, 5.24, 19.69], [-2.86, 7.43, 20.17], [-1.43, 6.57, 21.02], [-2.86, 5.71, 21.88], [-4.29, 3.52, 22.36], [-2.86, 4.38, 23.21], [-1.43, 5.25, 24.07], [-2.86, 7.44, 24.58], [-1.39, 6.58, 25.39], [-2.86, 5.71, 26.26], [-4.23, 3.45, 26.81], [-2.81, 4.42, 27.48], [-1.44, 5.31, 28.47], [-0.0, 2.79, 6.87], [1.43, 2.26, 7.84], [0.0, 1.19, 8.61], [1.43, 3.45, 9.24], [-2.86, 8.76, 10.05], [-4.29, 5.23, 10.9], [-0.0, 3.04, 11.41], [-4.29, 6.57, 12.26], [0.0, 1.33, 13.12], [1.43, 3.52, 13.6], [0.0, 0.0, 14.45], [-4.29, 5.24, 15.31], [0.0, 3.05, 15.79], [1.43, 2.19, 16.64], [0.0, 1.33, 17.5], [1.43, 3.52, 17.98], [0.0, 0.0, 18.83], [-4.29, 5.24, 19.69], [0.0, 3.05, 20.17], [1.43, 2.19, 21.02], [0.0, 1.33, 21.88], [1.43, 3.52, 22.36], [0.0, 0.0, 23.21], [-4.3, 5.24, 24.07], [-0.0, 3.07, 24.56], [1.39, 2.19, 25.39], [-0.02, 1.34, 26.28], [1.41, 3.39, 26.82], [-5.75, 4.24, 27.67], [-4.22, 4.85, 28.73], [-2.86, 2.79, 6.87], [-1.43, 2.26, 7.84], [0.0, 5.57, 8.61], [-1.43, 3.45, 9.24], [0.0, 4.38, 10.05], [1.43, 5.23, 10.9], [-2.86, 3.04, 11.41], [-1.43, 2.19, 12.26], [0.0, 5.71, 13.12], [-1.43, 3.52, 13.6], [0.0, 4.38, 14.45], [1.43, 5.24, 15.31], [-2.86, 3.05, 15.79], [-1.43, 2.19, 16.64], [0.0, 5.71, 17.5], [-1.43, 3.52, 17.98], [0.0, 4.38, 18.83], [1.43, 5.24, 19.69], [-2.86, 3.05, 20.17], [-1.43, 2.19, 21.02], [0.0, 5.71, 21.88], [-1.43, 3.52, 22.36], [0.0, 4.38, 23.21], [1.44, 5.24, 24.06], [-2.86, 3.07, 24.55], [-1.43, 2.16, 25.4], [0.02, 5.7, 26.21], [-1.47, 3.44, 26.81], [0.01, 4.34, 27.63], [1.44, 4.53, 28.93], [-1.86, 1.85, 46.09], [-1.03, -0.07, 46.64], [1.21, 3.27, 44.77], [-0.97, 3.28, 44.71], [-1.65, 2.16, 42.89], [-0.98, -0.02, 42.91], [1.21, 3.26, 41.09], [-0.97, 3.27, 41.09], [-1.65, 2.16, 39.26], [-0.97, -0.01, 39.26], [1.21, 3.26, 37.44], [-0.97, 3.27, 37.44], [-1.65, 2.16, 35.62], [-0.97, -0.01, 35.62], [1.2, 3.24, 33.82], [-0.98, 3.29, 33.83], [-1.63, 2.15, 32.04], [-0.97, -0.0, 32.05], [1.07, 3.64, 30.13], [-1.04, 3.08, 30.2], [-4.72, 4.04, 46.09], [-3.89, 2.12, 46.64], [-1.65, 5.46, 44.77], [-3.84, 5.47, 44.71], [-4.51, 4.35, 42.89], [-3.84, 2.17, 42.91], [-1.65, 5.45, 41.09], [-3.84, 5.46, 41.09], [-4.51, 4.35, 39.26], [-3.84, 2.18, 39.26], [-1.65, 5.45, 37.44], [-3.84, 5.46, 37.44], [-4.51, 4.35, 35.62], [-3.84, 2.18, 35.62], [-1.63, 5.47, 33.76], [-3.82, 5.46, 33.79], [-4.52, 4.31, 32.0], [-3.84, 2.15, 31.89], [-1.6, 5.18, 30.02], [-3.79, 5.68, 30.3]], "largest_force_eV_per_A": 0.069}, "run_times": ["structure search with the learned potential PET-MAD and D3 (130 atoms): 245 s on 16 vCPUs (AMD EPYC).", "r²SCAN+rVV10 potentials and edges of a bulk crystal in our DFT code, 2 runs (2 to 6 atoms): 5 to 7 s each on 16 vCPUs (AMD EPYC, Intel Xeon).", "HSE06 band edges of a bulk crystal in our DFT code, 2 runs (2 to 6 atoms): 9 to 12 s each on 16 vCPUs (AMD EPYC).", "r²SCAN+rVV10 relaxation of a slab in our DFT code, 5 runs (40 to 130 atoms): 22 to 3,451 s each on 16 vCPUs (AMD EPYC, Intel Xeon).", "r²SCAN+rVV10 single point of a slab in our DFT code, 3 runs (40 to 130 atoms): 32 to 397 s each on 16 vCPUs (AMD EPYC, Intel Xeon)."]}